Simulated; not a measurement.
{"property": "nucleation of a metal on a surface: a small cluster, flat against heaped", "metal": "In", "atoms": 6, "substrate": "Ag(111)", "series": ["In clusters on Ag(111), by the number of atoms", "Clusters of 6 atoms on Ag(111), by the metal", "Clusters of 6 In atoms, by the substrate"], "slab": "The slab was cut from the bulk crystal, and its lowest 32 atoms are held. Its cell has 64 atoms.", "method": "Plane-wave PAW DFT, with a dipole correction, a 3×3 k-mesh and 0.15 eV of Gaussian smearing, from which the energies are extrapolated to none. r²SCAN+rVV10 (cutoff 450 eV) chose the structures. RPBE (420 eV) and PBEsol (420 eV) relaxed those again wherever they give a value, with no wider search. Each of these has its own lattice constant. In the DFT code each final energy had a search for lower electronic states with collinear spins, which doesn't try every magnetic order. There is no spin–orbit, zero-point or thermal term, and no vibrations were calculated. The free atom is in each method's lowest state, which needn't be the real atom's.", "search": "The learned potentials PET-MAD-S v1.6.0 and PET-OMat-S v1.0.0 (with D3) relaxed 200 random, grown and altered starts, and any that split or came within 4.3 Å of its periodic image was dropped. r²SCAN+rVV10 at 450 eV on a 2×2 k-mesh shifted off Γ began to relax 20 of their low structures, and went on with 8, of which 4 had the full settings. A potential also chose some of the relaxations' steps, but every structure here ends on DFT's own forces (at most 0.06 eV/Å, or 0.08 in the other relaxed methods).", "definitions": "A cluster is heaped if an atom sits on top of others, or stands over 1.2 Å above one and clearly further from the slab, so an upright one counts. Any other is called flat, and can be tilted, puckered or even three-dimensional. Either may be a saddle. One under which a bond of the slab has parted counts apart, as reacted. Reactions, alloying and defects weren't searched for. But for their difference, the energies are of the lower of flat and heaped, and a positive binding is a gain.", "known_errors": "This method missed our own marks against measurements. In r²SCAN+rVV10, dimers' binding on metals had a median error of 47% (0.09 eV; always guessing the measured median gives 34%), too strong in 6 of 14, with the right sign in 10 of 11 changes over 0.1 eV. Lone atoms' binding, nearly all on metals, had a median error of 26% (0.53 eV; always guessing the measured median gives 15%), too strong in 21 of 26, with the right sign in 48 of 62 changes over 0.1 eV. Whether the flat cluster of six is the lower gave the observed wetting in 50 of 59 pairs, and wrongly said 'wets' in 9 and 'does not wet' in 0, while guessing that metals alone are wetted gets 50. No nitride, silica or passivated face was among these. A search of twice the effort from another seed, on 25 random pairs of this sort, ended over 0.1 eV lower for 8 of 129 structures and as much higher for 1 (by at most 1.2 eV, or 11% of that one's binding against free atoms). It found 6 forms that the first hadn't, and missed 3. With a denser mesh (and a metal one layer thicker) or a wider sheet, the binding per atom of 12 clusters of four against free atoms moved by at most 0.09 eV (2%). Heaped less flat moved by at most 0.11 eV (10% of its mean size), but for one case whose new search missed the lowest heap, by 2.0 eV.", "doubts": ["Some of these results are doubtful; see the notes after them."], "energies_eV": {"heaped less flat, for the whole cluster (positive if flat is lower)": {"r²SCAN+rVV10": 0.77, "RPBE": 0.45, "PBEsol": 0.7}, "binding per atom, against lone adatoms": {"r²SCAN+rVV10": 0.37, "RPBE": 0.25, "PBEsol": 0.32}, "binding of the last atom, against a lone adatom": {"r²SCAN+rVV10": 0.58, "RPBE": 0.41, "PBEsol": 0.49}, "binding per atom, against free atoms": {"r²SCAN+rVV10": 2.78, "RPBE": 1.96, "PBEsol": 2.83}, "binding against two clusters, of 4 and 2 atoms": {"r²SCAN+rVV10": 0.91, "RPBE": 0.66, "PBEsol": 0.78}, "binding against two clusters, of 3 and 3 atoms": {"r²SCAN+rVV10": 0.96, "RPBE": 0.68, "PBEsol": 0.86}}, "agreement_on_the_sign": {"heaped less flat, for the whole cluster (positive if flat is lower)": "all 3 methods agree", "binding per atom, against lone adatoms": "all 3 methods agree"}, "structures_in_r²SCAN+rVV10": {"surface_cell_ang": [[11.53, 0.0], [5.77, 9.99]], "flat": {"shape": "planar", "raised_atoms": 0, "distances_between_neighbours_ang": [3.04, 3.04, 3.05, 3.05, 3.05, 3.05, 3.25, 3.26, 3.26], "each_atom's_nearest_in_the_slab_ang": ["Ag 2.88, Ag 2.88, Ag 3.04", "Ag 2.87, Ag 2.87, Ag 3.04", "Ag 2.88, Ag 2.88, Ag 3.04", "Ag 2.77, Ag 2.96, Ag 2.96", "Ag 2.78, Ag 2.96, Ag 2.96", "Ag 2.78, Ag 2.96, Ag 2.96"], "heights_over_the_clean_slab's_highest_atom_but_H_ang": [2.38, 2.37, 2.38, 2.34, 2.34, 2.34], "largest_move_of_a_slab_atom_but_H_ang": 0.06, "bader_charge_e": 1.07, "atoms'_Hirshfeld_moments_muB": [0.0, 0.0, 0.0, 0.0, 0.0, 0.0], "moment_of_the_cell_muB": 0.0, "work_function_eV": 4.25, "binding_within_the_cluster_lifted_off_and_frozen_eV": 8.4, "binding_of_that_frozen_cluster_to_the_slab_eV": 8.3, "distance_to_its_periodic_image_ang": 5.4, "atoms_from_its_middle_ang": ["In -1.63 0.94 0.02", "In 1.64 0.95 0.01", "In 0.00 -1.88 0.02", "In -3.05 -1.76 -0.02", "In 3.04 -1.77 -0.02", "In -0.01 3.52 -0.02"], "nearest_slab_atoms_ang": ["Ag -4.35 -2.51 -2.35", "Ag 0.00 5.02 -2.35", "Ag 4.35 -2.51 -2.35", "Ag 1.48 2.53 -2.38", "Ag 2.93 0.02 -2.38", "Ag -2.93 0.02 -2.38", "Ag -1.48 2.53 -2.38", "Ag -1.45 -2.55 -2.38", "Ag 1.45 -2.55 -2.38", "Ag 0.00 0.00 -2.37"]}, "heaped": {"shape": "three-dimensional", "raised_atoms": 1, "distances_between_neighbours_ang": [2.99, 3.04, 3.11, 3.12, 3.13, 3.15, 3.21, 3.24, 3.27, 3.83], "each_atom's_nearest_in_the_slab_ang": ["Ag 2.81, Ag 2.86, Ag 2.96", "Ag 2.80, Ag 2.86, Ag 3.01", "Ag 4.72", "Ag 2.84, Ag 2.89, Ag 3.02", "Ag 2.79, Ag 2.81, Ag 3.18", "Ag 2.82, Ag 2.84, Ag 2.89"], "heights_over_the_clean_slab's_highest_atom_but_H_ang": [2.31, 2.33, 4.49, 2.36, 2.33, 2.29], "largest_move_of_a_slab_atom_but_H_ang": 0.1, "bader_charge_e": 1.03, "atoms'_Hirshfeld_moments_muB": [0.0, 0.0, 0.0, 0.0, 0.0, 0.0], "moment_of_the_cell_muB": 0.0, "work_function_eV": 4.2, "binding_within_the_cluster_lifted_off_and_frozen_eV": 8.48, "binding_of_that_frozen_cluster_to_the_slab_eV": 7.47, "distance_to_its_periodic_image_ang": 5.6, "atoms_from_its_middle_ang": ["In 2.37 -1.25 -0.38", "In -3.61 -1.14 -0.35", "In 0.75 0.29 1.80", "In -0.65 -1.56 -0.32", "In -1.03 1.69 -0.35", "In 2.17 1.98 -0.40"], "nearest_slab_atoms_ang": ["Ag -2.08 2.85 -2.66", "Ag -3.48 0.40 -2.69", "Ag -0.56 0.26 -2.73", "Ag 3.74 -2.19 -2.65", "Ag 0.78 2.88 -2.68", "Ag -2.07 -2.23 -2.70", "Ag 3.70 2.84 -2.63", "Ag -4.95 -2.16 -2.66", "Ag 2.28 0.32 -2.76", "Ag 0.84 -2.26 -2.69"]}}, "lone_adatom": {"binding_against_the_free_atom_eV": {"r²SCAN+rVV10": 2.41, "RPBE": 1.71, "PBEsol": 2.51}, "in_r²SCAN+rVV10": {"each_atom's_nearest_in_the_slab_ang": ["Ag 2.86, Ag 2.86, Ag 2.87"], "heights_over_the_clean_slab's_highest_atom_but_H_ang": [2.29], "largest_move_of_a_slab_atom_but_H_ang": 0.04, "bader_charge_e": 0.4, "atoms'_Hirshfeld_moments_muB": [0.0], "moment_of_the_cell_muB": 0.0, "work_function_eV": 4.24}}, "free_atom's_unpaired_electrons": {"r²SCAN+rVV10": 1.0, "RPBE": 1.0, "PBEsol": 1.0}, "clean_slab_in_r²SCAN+rVV10": {"work_function_eV": 4.53}, "other_runs": "Those of the lone adatom, the clean slab and the other references are in this pair's record of two atoms, and each smaller cluster's in its own.", "notes_on_the_results": {"doubts": ["With 4, 5 and 6 In a learned potential gave a lower structure that came too near its periodic image, such as an endless chain, so a larger cell may hold a lower and longer shape."]}, "run_times": ["search for a cluster's structures on the learned potential PET-MAD-S v1.6.0 (70 atoms): 702 s on 8 vCPUs (AMD EPYC).", "search for a cluster's structures on the learned potential PET-OMat-S v1.0.0 (70 atoms): 202 s on 8 vCPUs (Intel Xeon).", "r²SCAN+rVV10 points of a first look at a cluster (first steps chosen on PET-MAD-S v1.6.0, corrected to them), in the DFT code, 12 runs (70 atoms): 17 to 28 s each on one H100.", "r²SCAN+rVV10 points of a first look at a cluster (first steps chosen on PET-OMat-S v1.0.0, corrected to them), in the DFT code, 8 runs (70 atoms): 15 to 31 s each on one H100.", "r²SCAN+rVV10 points that relax a cluster (first steps chosen on PET-OMat-S v1.0.0, corrected to them), in the DFT code (70 atoms): 15 s on one H100.", "r²SCAN+rVV10 points that relax a cluster (first steps chosen on PET-MAD-S v1.6.0, corrected to them), in the DFT code (70 atoms): 48 s on one H100.", "r²SCAN+rVV10 points that relax a cluster, with the search for lower states (first steps chosen on PET-OMat-S v1.0.0, corrected to them), in the DFT code, 2 runs (70 atoms): 34 to 36 s each on one H100.", "r²SCAN+rVV10 points that relax a cluster, with the search for lower states (first steps chosen on PET-MAD-S v1.6.0, corrected to them), in the DFT code, 2 runs (70 atoms): 43 to 77 s each on one H100.", "RPBE points that relax a cluster, with the search for lower states (first steps chosen on PET-OMat-S v1.0.0, corrected to them), in the DFT code (70 atoms): 25 s on one H100.", "PBEsol points that relax a cluster, with the search for lower states (first steps chosen on PET-OMat-S v1.0.0, corrected to them), in the DFT code (70 atoms): 23 s on one H100.", "r²SCAN+rVV10 single points of a cluster lifted off its slab, with the search for lower states, in the DFT code, 2 runs (6 atoms): 11 to 14 s each on one H100.", "RPBE points that relax a cluster, with the search for lower states (first steps chosen on PET-MAD-S v1.6.0, corrected to them), in the DFT code (70 atoms): 27 s on one H100.", "PBEsol points that relax a cluster, with the search for lower states (first steps chosen on PET-MAD-S v1.6.0, corrected to them), in the DFT code (70 atoms): 48 s on one H100."]}